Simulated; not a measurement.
{"property": "local vibrational modes of a defect", "host": "β-Ga₂O₃", "formula": "Ga2O3", "defect": "Li on a site of Ga paired with N on a site of O", "symbol": "Li_Ga–N_O", "charge": "+3", "space_group_of_the_host": "C2/m", "series": ["Local modes of N on a site of O paired with another defect, in β-Ga₂O₃", "Local modes of Li_Ga–N_O in β-Ga₂O₃, by charge", "Local modes of Li_Ga–N_O(+3) across hosts"], "method": "Every value is calculated by DFT, and not measured, in the plane-wave PAW program VASP 6.6.1, and is in the meta-GGA r²SCAN unless it's under another method's name. The cell has 80 sites, on the lattice of r²SCAN in our DFT code, with one mean-value k-point, a cutoff of 500 eV and the PAW files Ga_d_GW, Li_sv_GW, N_GW_new and O_GW_new. Its charge has a uniform background, and its forces no correction for that. Each run began with a rough one in PBEsol, from neutral atoms, whose mismatch in charge can set off a BRMIX warning there. The form and spin that it starts from were the lowest at this charge in HSE06, in a search of many sites, shapes and spins in our DFT code, on an earlier build, in which this charge is stable for some Fermi levels. That leaves out states whose carrier spreads into the host's bands. Such a search misses a lower form in about 4% of cases. r²SCAN relaxed that start, and moved each light atom (N#2 and Li#1) by ±0.02 Å along three axes. The other force constants began as the perfect supercell's in r²SCAN, with guessed springs for new bonds. Those that a local mode needs were then calculated, by further moves along it, until at least 95% of it lay along calculated moves. That analysis is by our own code. To compare methods, the screened hybrid HSE06 and the GGAs PBEsol and RPBE were each set to relax the defect in that cell, and to move it there along the highest of those modes, up to three (only the highest of a degenerate set), allowing for a small change in their shape. All keep that one lattice. Each method's own would change its values. There is no dispersion term, spin–orbit coupling, temperature or zero-point expansion of the lattice.", "lab_check": "For modes of heavier atoms, r²SCAN passed a check against 45 measured lines in semiconductors, with none in an oxide. It found no mode for one. Its harmonic values of the rest were 2.0% off on average and 9% at worst, and its changes between defects in one host were 8% off, with the right sign in 269 of the 270 that were over 3%. HSE06 was about 2% off, and PBEsol and RPBE 3 to 4% too low. Over both H and heavier atoms, 45 isotope shifts were 4.6% off. Most of the measured lines were read in abstracts, reviews and tables, and no mode in a gap of the host's bands was among them.", "known_error": "In 95 defects in oxides, nitrides and other crystals with wide gaps, a cell of about twice this size changed local modes by 0.5% on average and 2.6% at most, but for one that relaxed otherwise. A 2×2×2 k-mesh changed those of about 120 defects by 0.2% on average and 3% at most. Harder PAW files at 950 eV changed 115 defects' modes by 0.5% on average and 7% at most. Moving every atom changed three defects' by at most 0.2%. A mode near a band's edge can count as local in one cell and not in another, and one can be missed if it's weakly localised, above all in a gap, or if it lies mostly on a displaced neighbour. Under 1,000 cm⁻¹ HSE06's values, which come from its forces, are now and then rough. ", "definitions": "A local mode here lies outside the perfect crystal's phonon bands (over 1% above their top, or in a gap and 2.5% clear of them), and has at least 30% of its kinetic energy on the light atoms and their neighbours. The defect's other atoms may have modes of their own, which are given apart, and only where they were calculated and lie over 2% above the bands. The point group is that of the atoms within about 3 Å of the defect, to 0.05 Å. Modes that it makes degenerate are given as one, at their mean, since the cell's shape and its k-points can split them, and can lower the point group too. Wavenumbers are harmonic unless they're called anharmonic, and are for each element's commonest isotope. Whether a mode shows in infrared absorption or Raman scattering isn't calculated. A light atom's force constants and own wavenumbers are with every other atom held, along its three principal axes, and aren't lines of a spectrum. Its quartiles are those of the wavenumbers among which its kinetic energy along that axis is shared once all atoms move. Inside the host's bands these are rough, since they rest mostly on the perfect crystal's force constants, and are no sharp lines. A small v is a vacancy.", "structure_in_r²SCAN": {"shape": "One Li lies between the sites, with 4 O at 1.73 to 1.97 Å, 1 N at 2.34 Å and 2 Ga at 2.35 to 2.58 Å. One N lies between the sites, with 2 O at 1.23 to 1.26 Å, 1 Ga at 2.21 Å and 1 Li at 2.34 Å. A 4-fold site of Ga is empty, 1.58 Å from the Li and 1.05 Å from the N. A 3-fold site of O is empty, 2.30 Å from the Li and 1.71 Å from the N. The two empty sites are 1.84 Å apart. Those two atoms are 2.34 Å apart. Of the host's other atoms, these have drawn apart: Ga–O from 1.94 to 2.78 Å.", "point_group": "C1", "atoms_Å": {"Li#1": "0.000 0.000 0.000", "N#2": "1.765 -1.322 -0.783", "O#3": "2.241 -0.716 -1.744", "O#4": "1.747 -0.729 0.334", "O#5": "0.150 1.105 -1.318", "O#6": "-0.554 1.000 1.589", "O#7": "-1.889 -0.467 -0.328", "Ga#8": "1.514 -3.513 -0.823", "Ga#9": "-1.711 -0.490 1.528", "Ga#10": "-1.679 1.147 -1.587"}, "largest_force_left_eV/Å": 0.008}, "electrons_in_r²SCAN": {"net_spin_μB": 0, "least_gap_within_one_spin_at_the_k_point_eV": 1.79, "energies_of_other_net_spins_above_it_unrelaxed_eV": {"2 μB": 2.18}}, "top_of_the_host's_phonon_bands_in_r²SCAN": "809 cm⁻¹, from the force constants of a perfect cell of 170 sites. Those lack the long-range field of the longest longitudinal optical waves, which may lie higher, or in a gap. Without that field a gap among the optical bands can also close, and a mode in it then isn't listed.", "local_modes": [{"r²SCAN_wavenumber_cm⁻¹": 1407, "degeneracy": 1, "lies": "74% above the host's phonon bands", "motion": "It mainly stretches O#3–N#2.", "shares_of_its_kinetic_energy": {"N#2": 0.57, "O#3": 0.41}, "moves_for_a_longest_of_1": {"N#2": "-0.43 -0.67 0.60", "O#3": "0.31 0.45 -0.58", "O#4": "0.01 0.12 0.10"}, "changes_of_bonds_with_those_moves": {"N#2–O#3": 1.76, "N#2–Ga#8": -0.72, "Li#1–N#2": -0.17}, "isotopes_in_r²SCAN": [{"change": "¹⁵N in place of ¹⁴N at N#2", "wavenumber_cm⁻¹": 1380, "shift_cm⁻¹": -26.6}, {"change": "¹⁸O in place of ¹⁶O at O#3", "wavenumber_cm⁻¹": 1374, "shift_cm⁻¹": -32.4}], "by_method_cm⁻¹": {"r²SCAN": 1407, "HSE06": 1508, "PBEsol": 1397, "RPBE": 1381}, "methods'_range_as_%_of_their_mean": 8.9}, {"r²SCAN_wavenumber_cm⁻¹": 1267, "degeneracy": 1, "lies": "57% above the host's phonon bands", "motion": "It mainly stretches O#4–N#2.", "shares_of_its_kinetic_energy": {"N#2": 0.62, "O#4": 0.37}, "moves_for_a_longest_of_1": {"Li#1": "-0.07 0.03 -0.02", "N#2": "-0.01 -0.56 -0.83", "O#3": "0.03 0.05 0.06", "O#4": "0.03 0.41 0.60"}, "changes_of_bonds_with_those_moves": {"N#2–O#3": -0.37, "N#2–O#4": 1.71, "N#2–Ga#8": -0.58, "Li#1–N#2": 0.65}, "isotopes_in_r²SCAN": [{"change": "¹⁵N in place of ¹⁴N at N#2", "wavenumber_cm⁻¹": 1240, "shift_cm⁻¹": -26.2}, {"change": "¹⁸O in place of ¹⁶O at O#4", "wavenumber_cm⁻¹": 1240, "shift_cm⁻¹": -26.3}], "by_method_cm⁻¹": {"r²SCAN": 1267, "HSE06": 1377, "PBEsol": 1258, "RPBE": 1217}, "methods'_range_as_%_of_their_mean": 12.6}, {"r²SCAN_wavenumber_cm⁻¹": 829, "degeneracy": 1, "lies": "2% above the host's phonon bands, but so near them that the longest longitudinal optical waves, which the cell lacks, may reach it", "shares_of_its_kinetic_energy": {"O#5": 0.64, "Li#1": 0.19}, "moves_for_a_longest_of_1": {"Li#1": "-0.17 -0.47 0.65", "O#5": "0.71 0.70 -0.07", "O#7": "-0.03 -0.03 0.10", "Ga#10": "-0.07 -0.01 -0.01"}, "changes_of_bonds_with_those_moves": {"Li#1–N#2": 0.1, "Li#1–O#5": 1.38, "Li#1–O#4": -0.16, "Li#1–O#6": -0.34, "Li#1–O#7": -0.14, "Li#1–Ga#9": -0.69, "Li#1–Ga#10": 0.55}, "isotopes_in_r²SCAN": [{"change": "⁶Li in place of ⁷Li at Li#1", "wavenumber_cm⁻¹": 848, "shift_cm⁻¹": 19.0}, {"change": "¹⁸O in place of ¹⁶O at O#5", "no_value": "It then mixes with other modes, or no longer counts as local."}], "by_method_cm⁻¹": {"r²SCAN": 829, "HSE06": 839, "PBEsol": 804, "RPBE": 801}, "methods'_range_as_%_of_their_mean": 4.7}], "light_atoms_in_r²SCAN": [{"atom": "N#2", "neighbours_Å": {"O#3": 1.232, "O#4": 1.265, "Ga#8": 2.206, "Li#1": 2.34}, "principal_axes": [{"axis": "0.39 0.48 -0.78", "force_constant_eV/Å²": 64.0, "own_wavenumber_cm⁻¹": 1115, "quartiles_cm⁻¹": [330, 1410, 1410]}, {"axis": "-0.16 -0.80 -0.57", "force_constant_eV/Å²": 53.0, "own_wavenumber_cm⁻¹": 1014, "quartiles_cm⁻¹": [280, 1270, 1270]}, {"axis": "0.91 -0.35 0.24", "force_constant_eV/Å²": 6.01, "own_wavenumber_cm⁻¹": 342, "quartiles_cm⁻¹": [290, 350, 380]}]}, {"atom": "Li#1", "neighbours_Å": {"O#5": 1.726, "O#4": 1.922, "O#6": 1.958, "O#7": 1.973, "N#2": 2.34, "Ga#9": 2.346, "Ga#10": 2.579}, "principal_axes": [{"axis": "0.18 0.51 -0.84", "force_constant_eV/Å²": 11.8, "own_wavenumber_cm⁻¹": 676, "quartiles_cm⁻¹": [550, 730, 780]}, {"axis": "0.95 -0.30 0.02", "force_constant_eV/Å²": 8.1, "own_wavenumber_cm⁻¹": 560, "quartiles_cm⁻¹": [570, 580, 580]}, {"axis": "-0.24 -0.80 -0.54", "force_constant_eV/Å²": 3.12, "own_wavenumber_cm⁻¹": 348, "quartiles_cm⁻¹": [300, 340, 390]}]}], "bonds_by_method_Å": {"mean from N#2 to O#3 and O#4": {"r²SCAN": 1.248, "HSE06": 1.235, "PBEsol": 1.252, "RPBE": 1.26}, "Li#1–O#5": {"r²SCAN": 1.726, "HSE06": 1.715, "PBEsol": 1.73, "RPBE": 1.744}}, "host_crystal": {"primitive_cell_Å": ["0.0000 3.0398 0.0000", "-1.3888 0.0000 5.6410", "6.1283 -1.5199 0.0022"], "supercell_matrices": {"80 sites": [[-1, 1, -1], [2, 0, -1], [-3, -1, -1]]}}, "run_times": ["r²SCAN relaxation, force constants and local modes, in VASP, in the small cell (80 atoms): 9,526 s on 16 vCPUs (AMD EPYC).", "HSE06 relaxation and displacements, in VASP, in the small cell (80 atoms): 5,536 s on 32 vCPUs (AMD EPYC).", "PBEsol relaxation and displacements, in VASP, in the small cell (80 atoms): 991 s on 16 vCPUs (AMD EPYC).", "RPBE relaxation and displacements, in VASP, in the small cell (80 atoms): 947 s on 16 vCPUs (AMD EPYC).", "r²SCAN single point at another spin, in VASP, in the small cell (80 atoms): 338 s on 16 vCPUs (AMD EPYC)."]}